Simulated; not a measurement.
{"formula": "RuIr2Sn7", "space_group": "Fmm2", "property": "orbital make-up of the electronic states", "method": {"name": "r²SCAN, with Löwdin's projections of the states", "program": "our DFT code", "known_error": "In our tests on 61 crystals, our DFT code and VASP agreed within 0.05 eV on a centre and 1 point on a share nine times in ten, but another choice of orbitals often changes a share by 10 to 60% of itself, and typically moves a centre by 0.1 eV, or by 0.3 for an early metal's d and 0.7 for a metal's p."}, "notes": ["Our DFT code projects the states on free atoms' orbitals, made orthogonal by Löwdin's method, and our own script averages over energy, so counts and shares are approximate.", "A shell's centre is the mean energy of the middle 80% of its filled states, over all its element's atoms, and its marks are the means around their 10% and 90% points. Its count includes its share of the bonds, so a formally empty shell has one too.", "Energies are from the Fermi level, and states are counted down to −12 eV, or −17 for Sn 5s and Sn 5p. A shell may have gaps between its marks, so its centre is a mean and needn't be a level. Weight in a distant band can pull a mark far out, and the centre too.", "Densities of states are of both spins, and are converged to about 5%, except beside narrow peaks and in dips. Those at the Fermi level are averaged over about 0.1 eV, so beside a steep edge they take in its tail.", "The rest of the states lies in shells that aren't named, such as most elements' outer s, or in no orbital, as between the atoms. Most metals' empty p shells aren't projected on, so their neighbours' counts and shares take in part of that weight.", "These states are calculated without spin–orbit coupling, which would split Ir 5d and Sn 5p."], "values": {"filled_shells": {"Ru 4d": {"electrons_per_atom": 7.6, "centre_eV": -2.55, "lower_mark_eV": -5.2, "upper_mark_eV": -1.2}, "Ir 5d": {"electrons_per_atom": 8.2, "centre_eV": -3.32, "lower_mark_eV": -5.7, "upper_mark_eV": -1.7}, "Sn 5s": {"electrons_per_atom": 1.4, "centre_eV": -7.67, "lower_mark_eV": -10.6, "upper_mark_eV": -2.7}, "Sn 5p": {"electrons_per_atom": 2.5, "centre_eV": -3.9, "lower_mark_eV": -8.7, "upper_mark_eV": -1.0}}, "states_at_the_fermi_level_per_eV_per_atom": 0.29, "mean_states_per_eV_per_atom_in_ranges_from_the_fermi_level": {"−1.5 to 0 eV": 0.41, "−0.3 to 0 eV": 0.27, "0 to 0.3 eV": 0.33, "0 to 1.5 eV": 0.38}, "shares_at_the_fermi_level_percent": {"Sn 5p": 69, "Ir 5d": 9, "Sn 5s": 9, "Ru 4d": 8, "the rest": 6}, "states_at_the_fermi_level_per_eV_per_atom_of_its_element": {"Ru 4d": 0.23, "Ir 5d": 0.13, "Sn 5s": 0.036, "Sn 5p": 0.29}}, "structure": {"cell": {"a": 9.432, "b": 13.29, "c": 13.302}, "sites": [["Ru", "8c", 0, 0.173, 0], ["Ir", "8c", 0, 0.1702, 0.3431], ["Ir", "8d", 0.1565, 0, 0.673], ["Sn", "8b", 0.25, 0.25, 0.4254], ["Sn", "8c", 0, 0.1246, 0.8001], ["Sn", "8c", 0, 0.1265, 0.5489], ["Sn", "8d", 0.1609, 0, 0.0088], ["Sn", "8d", 0.1642, 0, 0.3366], ["Sn", "16e", 0.1622, 0.1639, 0.171]], "relaxed_in": "r²SCAN", "starting_structure": "a guess, made by putting other elements into another crystal's structure, and relaxing or resizing it with learned potentials"}, "ground_state": {"method": "r²SCAN", "program": "our DFT code", "energy_above_hull_meV_per_atom": 0, "magnetic_order": "none"}, "notes_on_the_results": {"notes": ["Within 1.5 eV of the Fermi level the density of states, per eV and atom and averaged over about 0.1 eV, is highest (0.82) at the lower end of that range. Within 1.5 eV of the Fermi level it is lowest (0.036) at +0.45 eV."]}, "run_times": {"this_property": ["Our DFT code, r²SCAN single point with density of states (20 atoms, 6×6×6 k-mesh, 10×10×10 k-mesh for the density of states): 3.5 min on 16 vCPUs (Intel Xeon)."]}}